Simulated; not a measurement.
{"material": "P4₂/mnm MgF₂(100) on P4₂/mnm PbO₂(110)", "family": "junctions of semiconductors and insulators", "design": {"substrate": "PbO2", "film": "MgF2", "fit": 1}, "method": "Our DFT code. r²SCAN+rVV10 with PAW at 480 eV and a dipole correction, on two stoichiometric slabs that meet at one interface, in vacuum. A metal's slab is about 12 Å thick, and another's about 18 to 22 Å, or less in the densest crystals. The learned potential PET-MAD, with D3, thins the strained film, relaxes each slab's far face, and searches the placings of a few stored endings. It moves a magnetic metal, and some other magnets, only as a whole, and those thin as a usual metal does. For up to three pairs of endings, DFT then relaxes up to 6 Å on each side of the interface, with the rest of the film rigid, and the same atoms of each slab alone. The values are those of the pair with the highest work of separation less the cost of its two cuts, which is the potential's less what the bare slabs gain in DFT. Band edges are the unstrained bulk crystals' in HSE06, plus spin–orbit shifts from r²SCAN in VASP where an element is as heavy as Cu (in a magnet, only with Se, Br, Te or I). They are lined up by the atoms' potentials in each slab's middle, and followed to the interface along any field there. Where a metal's carriers enter r²SCAN's own bands, they are read just behind the relaxed atoms. The crystals were relaxed once beforehand in VASP's r²SCAN+rVV10, and PET-MAD ranked their faces.", "check_against_measurements": {"summary": "The valence offsets were compared with published measurements on 103 pairs, whatever face was measured, and the conduction offsets on 40, many of them derived from measured gaps. They were 0.91 and 0.93 eV off (root mean square). Half of the valence offsets were within 0.38 eV, but 19 missed by over 1 eV, and the worst by 3.9 eV. Sorted afterwards, those with a face that is said to be made neutral by a partly filled plane, or with a warning of a field, did no better than predicting no change, and those with a gap of over 6 eV were about 1.2 eV off. The work and the dipole are unchecked. About a fifth of the library was added after this comparison: most of its magnets, ordered alloys and semimetals, every crystal of over 24 atoms, and those with Pr, Nd or a noble gas.", "properties": {"valence offset": {"bar": "missed, with a mean error in a change of 0.92 eV, against a bar of 0.35 and 1.76 for predicting no change", "least_change_taken_as_resolved": "0.95 eV"}, "conduction offset": {"bar": "missed, with a mean error in a change of 0.70 eV, against a bar of 0.35 and 1.42 for predicting no change", "least_change_taken_as_resolved": "0.95 eV"}}}, "no_result": "PbO₂ has no gap in HSE06 with spin–orbit coupling.", "run_times": ["r²SCAN+rVV10 potentials and edges of a bulk crystal in our DFT code, 2 runs (6 atoms): 3 to 19 s each on 16 vCPUs (AMD EPYC, Intel Xeon).", "HSE06 band edges of a bulk crystal in our DFT code, 2 runs (6 atoms): 5 to 9 s each on 16 vCPUs (AMD EPYC, Intel Xeon).", "structure search with the learned potential PET-MAD and D3 (246 atoms): 784 s on 16 vCPUs (AMD EPYC)."]}